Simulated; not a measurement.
{"formula": "La3AgSiTe7", "space_group": "P6_3", "property": "band gap", "method": {"name": "HSE06, without phonons or spin–orbit coupling, but for the values that name the coupling", "program": "dft", "known_error": "In our tests on 80 compounds of Cu or Ag, HSE06 missed the measured gap by 0.35 eV on average, and was usually too narrow."}, "notes": ["HSE06's band edges were sought on its k-mesh, at points where the ground state's bands lie at or near their edges, and where its own levels pointed to a narrower gap. So a place that symmetry doesn't fix is usually taken from those bands, and is only rough.", "The change that spin–orbit coupling makes to the gap is from HSE06 made self-consistent with it.", "HSE06's band edges weren't searched for again with the coupling, so its gap with that may really be narrower.", "Coordinates of k are in the reciprocal axes of the conventional cell."], "caution": "The crystal's structure or ground state is in some doubt; see the notes after the results.", "values": {"band_gap_eV": 1.64, "gap_type": "indirect", "valence_top_at": "near k = (0, 0, 0.1)", "conduction_bottom_at": "near k = (0, 0, 0.36)", "least_direct_gap_eV": 1.71, "least_direct_gap_at": "near k = (0, 0, 0.31)", "band_gap_with_spin_orbit_eV": 1.37, "least_direct_gap_with_spin_orbit_eV": 1.46}, "structure": {"cell": {"a": 11.551, "c": 6.553}, "sites": [["Ag", "2a", 0, 0, 0], ["La", "6c", 0.1283, 0.3562, 0.0327], ["Si", "2b", "1/3", "2/3", 0.6221], ["Te", "2b", "1/3", "2/3", 0.2425], ["Te", "6c", 0.0962, 0.2672, 0.5195], ["Te", "6c", 0.1027, 0.5823, 0.7731]], "relaxed_in": "r²SCAN+rVV10", "starting_structure": "a guess, made by putting other elements into another crystal's structure, and relaxing or resizing it with learned potentials"}, "ground_state": {"method": "r²SCAN+rVV10", "program": "dft", "energy_above_hull_meV_per_atom": 0, "band_gap_eV": 1.27, "band_gap_with_spin_orbit_eV": 1.04, "magnetic_order": "none"}, "notes_on_the_results": {"notes": ["At their nearest, the two edges' k-points lie 0.25 Å⁻¹ apart.", "The remaining notes are on the crystal's structure and ground state.", "The ground state's band edges weren't searched for again with spin–orbit coupling, so its gap with that may be too wide."]}, "run_times": {"this_property": ["HSE06 single point with band energies (24 atoms, 16 k-points, bands at 6 k-points): 80 s on 32 vCPUs (AMD EPYC).", "HSE06 single point with band energies (24 atoms, 12 k-points, bands at 3 k-points): 83 s on 16 vCPUs (AMD EPYC).", "HSE06+SOC single point with band energies (24 atoms, 12 k-points, bands at 3 k-points): 9.5 min on 32 vCPUs (AMD EPYC).", "Together these used 6.1 vCPU-hours."]}}